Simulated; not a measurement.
{"formula": "Ti3Nb3Si4", "space_group": "Amm2", "property": "Bader charges", "method": {"name": "r²SCAN, with Bader's analysis of the density", "program": "our DFT code", "known_error": "In our tests on over 100 crystals, our DFT code's and VASP's mean charges of an element differed by 0.01 e in the median, and by about 0.3 e at most, in perchlorates, where our DFT code's match a calculation with all the electrons."}, "notes": ["Sites are numbered by element in the order of the structure's list, and are given only where an element's atoms differ by 0.05 e or more.", "A Bader charge is not an oxidation state: in a salt it's usually smaller, and in an alloy it also counts how the atoms share the space.", "Our own script averages the atoms' charges, and gives any maximum of the density on a bond between two like atoms of a non-metal or metalloid to those atoms.", "Electrons between the atoms, as in an electride, count as an atom's unless the density has a maximum there."], "values": {"mean_charges_e": {"Ti": 1.18, "Nb": 0.64, "Si": -1.37}, "charges_of_unlike_sites_e": {"Si1": -1.3, "Si2": -1.41, "Si3": -1.38}, "mean_basin_volumes_Å3": {"Ti": 11.2, "Nb": 16.0, "Si": 18.2}}, "structure": {"cell": {"a": 3.473, "b": 9.448, "c": 9.406}, "sites": [["Ti", "2a", 0, 0, 0], ["Ti", "4e", 0.5, 0.2499, 0.4203], ["Nb", "2a", 0, 0, 0.3428], ["Nb", "4d", 0, 0.1717, 0.6707], ["Si", "2b", 0.5, 0, 0.5448], ["Si", "2b", 0.5, 0, 0.8015], ["Si", "4e", 0.5, 0.1258, 0.1681]], "relaxed_in": "r²SCAN", "starting_structure": "a guess, made by putting other elements into another crystal's structure, and relaxing or resizing it with learned potentials"}, "ground_state": {"method": "r²SCAN", "program": "our DFT code", "energy_above_hull_meV_per_atom": 0, "magnetic_order": "none"}, "run_times": {"this_property": ["Our DFT code, r²SCAN single point with Bader charges (10 atoms, 576 k-points): 54 s on 4 vCPUs (AMD EPYC)."]}}